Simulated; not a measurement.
{"formula": "LaAgSn", "space_group": "P6_3/mmc", "property": "plasma frequency and Fermi velocity", "method": {"name": "r²SCAN", "program": "The DFT code and BoltzTraP2 26.3.1", "known_error": "In our tests on 28 metals, its plasma frequencies missed the measured ones by 13% in the median and were mostly too high, most of all in the magnets Fe and FeSn, at 1.7 and 2.6 times the measured."}, "notes": ["BoltzTraP2 interpolated the bands from 120 irreducible k-points. The sums over the Fermi surface are at 300 K, without spin–orbit coupling. The plasma frequency is Drude's, unscreened. All electrons are taken to have one mean free path λ, which isn't calculated. Correlations that make electrons heavier are left out."], "caution": "The crystal's structure or ground state is in some doubt; see the notes after the results.", "values": {"plasma_frequency_eV": 2.03, "rms_fermi_velocity_1e5_m_per_s": 5.0, "resistivity_times_mean_free_path_1e-16_ohm_m2": 63.8, "lowest_plasma_frequency_eV": 1.36, "highest_plasma_frequency_eV": 2.29, "resistivity_times_mean_free_path_along_best_axis_1e-16_ohm_m2": 51.4, "resistivity_times_mean_free_path_along_worst_axis_1e-16_ohm_m2": 123}, "structure": {"cell": {"a": 4.78, "c": 8.254}, "sites": [["La", "2a", 0, 0, 0], ["Ag", "2c", "1/3", "2/3", 0.25], ["Sn", "2d", "1/3", "2/3", 0.75]], "relaxed_in": "r²SCAN", "starting_structure": "a guess, made by putting other elements into another crystal's structure, and relaxing or resizing it with learned potentials"}, "ground_state": {"method": "r²SCAN", "program": "dft", "energy_above_hull_meV_per_atom": 14, "magnetic_order": "none"}, "notes_on_the_results": {"notes": ["The plasma frequency is 2.29 eV in the ab plane and 1.36 along c, with a root mean square of 2.03. On their own k-mesh, these sums have 0.17 states per eV and atom at the Fermi level.", "The resistivity times λ is 51.4 × 10⁻¹⁶ Ω m² in the ab plane and 123 along c, with a harmonic mean of 63.8.", "The remaining notes are on the crystal's structure and ground state.", "The crystal lies 14 meV per atom above another structure of this formula, one built by analogy with a form of PrAgSn, in space group P6_3mc."]}, "run_times": {"this_property": ["r²SCAN single point with band energies, 2 runs (6 atoms, 320 k-points): 12 s (bands at 56 k-points) and 13 s (bands at 120 k-points) on 4 vCPUs (Intel Xeon).", "r²SCAN single point with band energies (6 atoms, 320 k-points, bands at 320 k-points): 15 s on 16 vCPUs (Intel Xeon).", "BoltzTraP2, band interpolation and Boltzmann transport, 2 runs (6 atoms, 6 bands): 2 s (56 irreducible k-points) and 3 s (120 irreducible k-points) on 4 vCPUs (AMD EPYC).", "Together these used 6.0 vCPU-minutes."]}}